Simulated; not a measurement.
{"reaction": "Ru(cymene) + H2O → RuH(cymene)(OH)", "what": "Oxidative addition in the gas: the metal inserts into the O–H bond of H2O.", "abbreviations": {"cymene": "p-cymene, C10H14"}, "about": "One reaction of two uncharged molecules in the gas. The first is a precursor for atomic layer or chemical vapour deposition, a fragment of one or the product of its earlier exchanges, and the other a co-reactant, etchant, by-product or radical that it may meet. Such reactions run where doses overlap, and are only analogues of those on a surface. The reaction was listed by rule, so the same pair may react faster in another way, and its molecules may never have been made. Each is taken as a monomer, though some, such as BH3 and many of Al's, dimerise. Formulas show which atoms are joined, and no multiple bonds.", "method": {"program": "PySCF 2.15.1, in Gaussian basis sets with density fitting. Elements beyond Kr have scalar-relativistic core potentials, and lighter ones no relativity.", "search": "The learned potential OrbMol-v2 searched each molecule's shapes, conformers and spins. It sought the path from random guesses with the bonds half made, and by drawing the free molecules together, and followed each saddle down on both sides. Isomers of one complex are taken to interconvert freely.", "structures": "The lowest few forms of each molecule and the lowest path's saddles were relaxed in ωB97X-D3(BJ), in def2-TZVP with def2-SVP on C and H. So were that path's intermediates, and the reactants' complex and the deepest one where the potential binds them by over 34 kJ/mol, in one whole spin. That functional also gave the harmonic vibrations (by finite differences), the dipoles, the Mayer bond orders and the Hirshfeld charges, whose free atoms are spherical, spin-restricted Hartree–Fock ones. A structure that is marked as repeated is ωB97X-V's instead, as are its vibrations.", "energies": "Single points on those structures in def2-TZVPD, with no counterpoise correction. ωB97M-V is the main method, and each molecule has the spin that is lowest in it. Open shells are unrestricted, and so is a singlet saddle, pair's complex or molecule with a partly filled d shell, where ωB97X-D3(BJ) finds that lower. Those states were tested for stability only in that functional, from which the others start. The d⁰ molecules of Cr, Ru and Os were tested too, unless a doubt says otherwise, but are taken as open shells only where all four functionals prefer that by 8 kJ/mol or more, since exact exchange favours it. Other singlet molecules are restricted and untested. r²SCAN has no exact exchange, and usually puts barriers too low. Spin–orbit coupling is left out, but for the levels of free O, OH and halogen atoms, which are from separate first-order PBE0 runs in our DFT code.", "thermal_terms": "Ideal gases at 1 bar, of rigid rotors with unscaled harmonic vibrations, each in one conformer. The entropy of modes under about 100 cm⁻¹ is damped by Grimme's formula. All the methods share these terms.", "rates": "Transition-state theory from the free reactants over each saddle, with Eckart's tunnelling. That is in series with their meeting, as hard spheres 5 Å across, and with the products' parting, by detailed balance with such a meeting (or for a single product, with its falling apart at kT/h). They're forward rates, in the limit of high pressure, with any complex in a steady state. An error of 10 kJ/mol changes one eightfold at 300 °C. The shared entropies' error can be tenfold too, and isn't in the spread."}, "known_errors": ["Against measurements on small molecules, ωB97M-V missed three of our five marks. Its reaction enthalpies are off by 7 kJ/mol on average (8%) in 27 cases with no transition metal, which passed, and by 20 (24%) in 14 with one, which missed. Its 16 rates of abstraction are off threefold on average, which passed. Its 12 other rates are off twentyfold, and their changes between like cases by 106%, which missed. The worst are its only two of transition metals: Ti(NMe2)4 with NH3 is ten million times too slow, for no known reason, and Fe(CO)4 with H2, which changes spin, 20,000 times too fast. Its 20 activation energies are off by 7 kJ/mol (42%), which missed. In that order CCSD(T), which lacks that Ti case, is off by 6%, 16%, elevenfold, eightfold and 21%. Four more cases have no calculated rate. Nearly all the rates are of silanes and germanes, and none is of Mo, W, Ru, Rh or Ir, nor of an exchange between centres, a silylation, an addition to an oxo or a transfer of O.", "In 47 random cases with a rate, most of them small, a separate search from other random starts gave one over ten times higher in 1 (2%), by 300,000 times, and over ten times lower in 2.", "DFT refines only the potential's lowest saddle for a stage, unless that fails. "], "molecules": {"Ru(cymene)": {"repeated": "So it was repeated in ωB97X-V, which gave any structure and vibrations here. ", "spin": "triplet", "other_spins_over_it_kJ_mol": {"singlet, as one determinant that mixes spins (⟨S²⟩ is 1.01 in ωB97M-V), so the pure spin's gap can be twice this": {"ωB97M-V": 33.0, "PW6B95-D3(BJ)": 28.9, "PBE0-D3(BJ)": 31.7, "r²SCAN-D4": 36.2}}, "charges_e": ["Ru +0.19"], "dipole_D": 0.45, "symmetry_number": 1}, "H2O": {"spin": "singlet", "reacting_bonds": ["O–H 0.96 Å, order 1.00"], "dipole_D": 2.05, "symmetry_number": 2}, "RuH(cymene)(OH)": {"spin": "singlet", "reacting_bonds": ["Ru–O 1.92 Å, order 0.92", "Ru–H 1.62 Å, order 0.93"], "charges_e": ["Ru +0.34"], "dipole_D": 3.69, "symmetry_number": 1}}, "the_parted_bond_in_the_product": "O–H 2.49 Å, order 0.00", "reaction_enthalpy_at_298_K_kJ_mol": {"ωB97M-V": -158.1, "PW6B95-D3(BJ)": -157.8, "PBE0-D3(BJ)": -158.5, "r²SCAN-D4": -197.4, "range": "39.6 kJ/mol, 24% of their mean size", "signs": "agree"}, "of_which_zero_point_kJ_mol": 8.7, "reaction_entropy_at_298_K_J_mol_K": -170.6, "ωB97M-V_reaction_free_energy_at_1_bar_kJ_mol": {"100 °C": -94.1, "200 °C": -76.5, "300 °C": -59.0, "400 °C": -41.6}, "paths": [{"whole_spin": "singlet", "tries": 208, "path": "The lowest found. A lower one may exist.", "stages": [{"saddle_between": "the reactants' complex and the product, by descents on the potential, whose saddle is like this one", "imaginary_mode_cm-1": "1173i", "enthalpy_over_the_free_reactants_at_298_K_kJ_mol": {"ωB97M-V": 27.7, "PW6B95-D3(BJ)": 21.3, "PBE0-D3(BJ)": 17.4, "r²SCAN-D4": -12.0, "range": "39.7 kJ/mol, 203% of their mean size", "signs": "differ"}, "of_which_zero_point_kJ_mol": -0.2, "entropy_at_298_K_J_mol_K": -163.9, "parting": ["O–H 1.24 Å, order 0.45"], "forming": ["Ru–O 2.10 Å, order 0.43", "Ru–H 1.67 Å, order 0.57"], "charge_on_the_first_reactants_atoms_e": 0.14, "structure_Å": "Ru 0.00 0.00 0.00; C 0.73 2.11 -3.14; H -0.33 2.42 -3.09; H 1.35 3.00 -2.96; H 0.92 1.76 -4.17; C 1.01 1.03 -2.14; C 0.16 -0.16 -2.07; H -0.70 -0.21 -2.75; C 0.59 -1.38 -1.44; H 0.09 -2.33 -1.64; C 1.63 -1.30 -0.47; C 2.10 -2.52 0.29; H 1.32 -3.29 0.16; C 2.25 -2.28 1.79; H 2.51 -3.21 2.31; H 3.05 -1.55 2.01; H 1.31 -1.89 2.22; C 3.41 -3.04 -0.33; H 3.28 -3.25 -1.40; H 3.73 -3.98 0.17; H 4.21 -2.30 -0.21; C 2.15 0.01 -0.23; H 2.87 0.14 0.58; C 2.01 1.10 -1.19; H 2.64 1.98 -1.11; O -2.05 0.31 0.33; H -1.41 -0.74 0.50; H -2.55 0.22 -0.49"}]}, {"whole_spin": "triplet", "tries": 208, "path": "The lowest found. A lower one may exist.", "stages": [{"saddle_between": "the reactants' complex and the product, by descents on the potential, whose saddle is like this one", "imaginary_mode_cm-1": "1227i", "enthalpy_over_the_free_reactants_at_298_K_kJ_mol": {"ωB97M-V": 37.3, "PW6B95-D3(BJ)": 34.6, "PBE0-D3(BJ)": 27.2, "r²SCAN-D4": -9.3, "range": "46.6 kJ/mol, 172% of their mean size", "signs": "differ"}, "of_which_zero_point_kJ_mol": -3.1, "entropy_at_298_K_J_mol_K": -145.9, "parting": ["O–H 1.42 Å, order 0.34"], "forming": ["Ru–O 2.09 Å, order 0.55", "Ru–H 1.64 Å, order 0.61"], "charge_on_the_first_reactants_atoms_e": 0.17, "spin_on_them": 1.73, "structure_Å": "Ru 0.00 0.00 0.00; C 0.31 1.95 -2.79; H -0.77 1.92 -3.00; H 0.53 2.88 -2.25; H 0.85 1.97 -3.75; C 0.73 0.75 -1.98; C 0.06 -0.51 -2.12; H -0.79 -0.58 -2.80; C 0.52 -1.66 -1.42; H -0.01 -2.61 -1.54; C 1.60 -1.60 -0.50; C 2.04 -2.82 0.28; H 1.30 -3.61 0.07; C 2.04 -2.56 1.79; H 2.27 -3.49 2.34; H 2.80 -1.82 2.07; H 1.06 -2.19 2.12; C 3.41 -3.31 -0.21; H 3.39 -3.53 -1.29; H 3.70 -4.24 0.31; H 4.19 -2.56 -0.03; C 2.22 -0.33 -0.32; H 3.02 -0.22 0.41; C 1.82 0.81 -1.08; H 2.32 1.76 -0.91; O -1.07 -0.41 1.74; H -1.35 -0.83 0.42; H -1.70 0.31 1.89"}], "lowest_complexes_found": [{"what": "the reactants' complex", "enthalpy_over_the_free_reactants_at_298_K_kJ_mol": {"ωB97M-V": -48.3, "PW6B95-D3(BJ)": -44.0, "PBE0-D3(BJ)": -47.4, "r²SCAN-D4": -61.7, "range": "17.7 kJ/mol, 35% of their mean size", "signs": "agree"}, "entropy_at_298_K_J_mol_K": -128.4, "parting": ["O–H 0.97 Å, order 0.97"], "forming": ["Ru–O 2.31 Å, order 0.21", "Ru–H 2.73 Å, order 0.00"], "charge_on_the_first_reactants_atoms_e": -0.16, "spin_on_them": 1.95}]}], "rates": {"whole_spin": "triplet", "°C": [100, 200, 300, 400], "log10_rate_constant_cm3_per_molecule_and_s": {"ωB97M-V": [-18.9, -17.8, -17.0, -16.5], "PW6B95-D3(BJ)": [-18.5, -17.5, -16.8, -16.2], "PBE0-D3(BJ)": [-17.5, -16.7, -16.1, -15.7], "r²SCAN-D4": [-12.8, -12.9, -13.0, -13.0], "range": [6.1, 4.9, 4.0, 3.5]}, "ωB97M-V_log10_chance_per_collision": [-9.6, -8.6, -7.9, -7.3], "ωB97M-V_limited_at_300_°C_by": "a saddle", "ωB97M-V_tunnelling_factor_at_the_highest_saddle": [2.8, 1.9, 1.5, 1.3]}, "doubts": ["A single product has to lose its energy in collisions, so at a reactor's low pressure the rate can be far lower, or the product may fall apart in another way.", "Some of these results are doubtful; see the notes after them."], "notes_on_the_results": {"doubts": ["The rate is the triplet path's, which the products in their lowest spins can reach only by a change of spin. That crossing wasn't calculated, and can make it far slower, unless they can first form in that spin at little cost."]}, "run_times": ["search over shapes, conformers and spins, with the learned potential OrbMol-v2, 2 runs (25 to 28 atoms): 157 to 196 s each on 16 vCPUs (AMD EPYC).", "ωB97X-D3(BJ) relaxations and vibrations, and single points in four functionals, in PySCF, 2 runs (25 to 28 atoms): 4,987 to 5,507 s each on 16 vCPUs (AMD EPYC, Intel Xeon).", "search over shapes, conformers and spins, with the learned potential OrbMol-v2 (3 atoms): 13 s on 4 vCPUs (Intel Xeon).", "ωB97X-D3(BJ) relaxations and vibrations, and single points in four functionals, in PySCF (3 atoms): 18 s on 4 vCPUs (AMD EPYC).", "search for a reaction's path, with the learned potential OrbMol-v2, 4 runs (28 atoms): 781 to 1,123 s each on 16 vCPUs (AMD EPYC, Intel Xeon).", "ωB97X-D3(BJ) saddle search and vibrations, and single points in four functionals, in PySCF, 2 runs (28 atoms): 3,120 to 7,475 s each on 8 vCPUs (AMD EPYC, Intel Xeon).", "ωB97X-D3(BJ) relaxation of a complex, its vibrations, and single points in four functionals, in PySCF (28 atoms): 5,775 s on 8 vCPUs (Intel Xeon).", "ωB97X-V relaxations and vibrations, and single points in four functionals, in PySCF (25 atoms): 3,333 s on 32 vCPUs (Intel Xeon)."]}